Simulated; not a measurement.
{"material": "P6₃/mmc V₂AlC(0001) on R3c BiAlO₃(11-20)", "family": "metals on semiconductors and insulators", "design": {"substrate": "BiAlO3", "film": "V2AlC", "fit": 1}, "method": "One abrupt interface between two stoichiometric slabs in vacuum, at 0 K, with the film strained to the substrate. Indices are on the axes of each space group's standard setting. Each crystal was relaxed beforehand in r²SCAN+rVV10 in VASP. The learned potential PET-MAD ranked its faces and endings, and with D3 chose the arrangement, and but for magnetic metals and some other magnets set the film's thinning and inner displacements and each slab's far face, which DFT holds as they are. r²SCAN+rVV10 in our DFT code (PAW, 480 eV, dipole correction) relaxed up to 6 Å on each side of the interface, and the same atoms of each slab alone, for up to three pairs of endings. The values are those of the pair with the highest work of separation less the cost of its two cuts, which is the potential's less what the bare slabs gain in DFT. Band edges are those of the unstrained bulk crystals in HSE06, plus any spin–orbit shift, lined up by the atoms' potentials in each slab's middle, and followed to the interface along any field there. The spin–orbit shifts of BiAlO₃ are HSE06's own, on that build. They're how far the whole zone's edges move, against the mean potential, when the coupling is turned on.", "check_against_measurements": {"summary": "The barriers were compared with published measurements on 249 pairs, whatever face was measured and with a pair's two barriers related by its measured gap, and were 0.45 eV off for electrons and 0.53 for holes (root mean square), with the largest misses on wide gaps. Their differences between two substrates under one metal beat predicting none, though for electrons only narrowly without the gaps of over 5 eV, but those between two metals on one substrate didn't: they were 0.44 eV off against 0.38, though 70% of those measured at 0.2 eV or more had the right sign. The works were compared with those of 62 pairs, mostly from liquid drops on ceramics or glass and then raised by 28% (the median by which the solid metals' calculated surface energies exceed their liquids' measured surface tensions), and were 0.76 J/m² too high on average, most of all on nitrides, SiC and diamond, and their differences were worse than predicting none (1.04 against 0.54 J/m²). The dipole is unchecked. Where two metals' barriers were calculated to differ by 0.65 eV or more, the measured difference was typically a third of that, so a ranking of metals is the calculation's, and may not hold in real contacts. The 25 electron barriers that were calculated at 0.6 eV or less, with 1.5 eV or more for holes, were 0.5 eV too low on average. About a fifth of the library was added after this comparison: most of its magnets, ordered alloys and semimetals, every crystal of over 24 atoms, and those with Pr, Nd or a noble gas. Eleven electron barriers with those metals, seven of them Cr's, were then 0.77 eV off, or 0.43 without Cr on BN, which was 2.2 eV too low. Three more were stopped unfinished.", "properties": {"electron barrier": {"bar": "missed, with an error in a change of substrate of 0.63 eV, against a bar of 0.40 and 1.31 for predicting no change", "least_change_taken_as_resolved": "0.65 eV"}, "hole barrier": {"bar": "missed, with an error in a change of substrate of 0.80 eV, against a bar of 0.40 and 1.71 for predicting no change", "least_change_taken_as_resolved": "0.8 eV"}}, "failed": {"a barrier's change between two metals on one substrate": "an error of 0.44 eV, against a bar of 0.40 and 0.38 for predicting no change", "work of separation": "an error in a change of 1.04 J/m², against a bar of 0.45 and 0.54 for predicting no change"}}, "known_limit": "Against measurements of liquid metals on crystals with a gap, this method's works of separation did worse than predicting no change. They are those of ideal, clean faces, and can be many times the measured ones, above all on diamond, SiC and nitrides. Our DFT code often warns that a k-mesh, which is shifted off Γ, lacks the crystal's symmetry. For 107 bulk crystals with that warning, the HSE06 gaps were within 0.1 eV of VASP's. Its effect on the slabs is untested.", "warnings": ["Nothing tests how far the two crystals would react in time, or whether this interface could be grown. Other faces, endings or oxygen contents can give very different values."], "caution": "Some of these results are doubtful; see the notes after them.", "substrate": {"formula": "BiAlO3", "space_group": "R3c", "lattice_lengths_A": [5.351, 5.351, 13.242], "face": "(11-20)", "cells_in_the_ending": 1, "outer_planes_before_relaxing": "O₂, Bi₂Al₂O at 1.4 Å, O at 1.7 Å, O₄ at 2.8 Å (the cut goes through a plane of O₄, and leaves it partly filled, with O₂)", "on_the_relaxed_bare_face": "each element's outermost atom lies at a depth of 0.0 Å for Bi, 0.5 Å for O and 1.8 Å for Al", "hse06_gap_eV": 3.56, "r2scan_rvv10_gap_without_spin_orbit_coupling_eV": 3.33, "spin_orbit_coupling_included": true, "bare_ionisation_energy_eV": 6.3, "bare_electron_affinity_eV": 2.74}, "film": {"formula": "V2AlC", "space_group": "P6_3/mmc", "lattice_lengths_A": [2.88, 2.88, 13.097], "face": "(0001)", "cells_in_the_ending": 1, "outer_planes_before_relaxing": "V, C at 1.1 Å, V at 2.3 Å", "on_the_relaxed_bare_face": "each element's outermost atom lies at a depth of 0.0 Å for V, 1.0 Å for C and 4.3 Å for Al", "note": "The lattice lengths are the unstrained crystal's, and the bare levels the strained film's.", "bare_work_function_eV": 4.81}, "fit": "11 cells of V₂AlC(0001) on 2 of BiAlO₃(11-20), with [14-50] along [2-201], in 81.8 Å² and 228 atoms; the film is strained by +4.8% and −1.2% in the plane and −1.1% along its normal", "values": {"electron_barrier_eV": 0.87, "hole_barrier_eV": 2.68, "work_of_separation_J_per_m2": 3.75, "shortest_distance_across_A": 1.96, "interface_dipole_eV": 1.19}, "standard_errors": {}, "definitions": {"electron_barrier_eV": "The substrate's conduction edge less the Fermi level.", "hole_barrier_eV": "The Fermi level less the substrate's valence edge.", "work_of_separation_J_per_m2": "The energy to part the interface into two relaxed slabs, with the film still strained.", "shortest_distance_across_A": "The shortest distance between an atom of the substrate and one of the film.", "interface_dipole_eV": "How far joining raises the film's levels against the substrate's, from where a common vacuum level puts them."}, "search": ["the learned potential PET-MAD, with D3's dispersion, relaxed 96 placings of 6 pairs of endings, and has a work of separation of 4.33 J/m² for this one", "BiAlO₃ ends, before relaxing and in one cell of its face, in O₂, Bi₂Al₂O at 1.4 Å, O at 1.7 Å, O₄ at 2.8 Å (the cut goes through a plane of O₄, and leaves it partly filled, with O₂)", "V₂AlC ends, before relaxing and in one cell of its face, in V, C at 1.1 Å, V at 2.3 Å"], "other_endings": ["in the same DFT with BiAlO₃ ending in O₂, Bi₂Al₂O at 1.4 Å, O at 1.6 Å, O₄ at 2.7 Å (the cut goes through a plane of O₄, and leaves it partly filled, with O₂), which ranks 0.36 J/m² behind: electron barrier 0.73 eV, hole barrier 2.82 eV, dipole +1.07 eV and work of separation 3.46 J/m², with a bare ionisation energy of 6.57 eV for BiAlO₃ and V–O nearest across (its joined cell's furthest atom, of O, moved 1.65 Å; less sure, for a rearranged joined cell, a rearranged bare slab and the start of a reaction or of mixing)", "in the same DFT with BiAlO₃ ending in O₂, Bi₂Al₂O at 1.2 Å, O at 1.5 Å, O₄ at 2.6 Å (the cut goes through a plane of O₄, and leaves it partly filled, with O₂), which ranks 0.58 J/m² behind: electron barrier 0.68 eV, hole barrier 2.88 eV, dipole +1.30 eV and work of separation 3.35 J/m², with a bare ionisation energy of 6.39 eV for BiAlO₃ and V–O nearest across (its joined cell's furthest atom, of O, moved 2.05 Å; less sure, for a rearranged joined cell, a rearranged bare slab and the start of a reaction or of mixing)"], "bonding": "shortest distance across 1.96 Å (V–O, the film's atom first); contacts within 1.17 times their covalent radii and 0.7 Å of both atoms' shortest: V–O 22.0 per nm² at 1.96–2.28 Å, V–Bi 7.3 per nm² at 2.67–2.88 Å", "structure": {"cell_A": [[0.073, 7.593, 0.0], [-10.776, 0.0, 0.0], [0.0, 0.0, 44.8]], "symbols": "O O O Bi Bi Al Al O O O O O O Bi Bi Al Al O O O O O O Bi Bi Al Al O O O O O O Bi Bi Al Al O O O O O O Bi Bi Al Al O O O O O O Bi Bi Al Al O O O O O O Bi Bi Al Al O O O O O O Bi Bi Al Al O O O O O O Bi Bi Al Al O O O O O O Bi Bi Al Al O O O O O O Bi Bi Al Al O O O O O O Bi Bi Al Al O O O O O O Bi Bi Al Al O O O O O O Bi Bi Al Al O O O Al V C V Al V C V Al V C V Al V C V Al V C V Al V C V Al V C V Al V C V Al V C V Al V C V Al V C V Al V C V Al V C V Al V C V Al V C V Al V C V Al V C V Al V C V Al V C V Al V C V Al V C V Al V C V", "substrate_atoms": 140, "positions_from_the_learned_potential_A": [[-3.87, 5.85, 7.04], [-3.3, 2.39, 6.85], [-2.07, 0.11, 7.71], [-5.22, 0.0, 8.09], [-4.5, 3.89, 7.64], [-2.49, 6.04, 8.29], [-2.37, 1.84, 8.24], [-2.56, 4.23, 8.56], [-0.86, 1.93, 9.23], [-3.69, 6.45, 9.56], [-0.87, 6.17, 9.36], [-3.57, 1.91, 9.61], [-4.83, 4.07, 10.55], [-2.62, 3.93, 10.86], [-2.71, 0.22, 10.99], [-5.13, 2.15, 10.72], [-5.05, 5.93, 10.81], [-4.99, 0.29, 11.16], [-3.47, 5.86, 12.05], [-0.99, 2.4, 12.1], [-3.66, 2.33, 12.2], [-0.77, 5.86, 12.33], [-2.24, 0.26, 13.3], [-5.33, 0.04, 13.52], [-5.29, 3.84, 13.52], [-2.33, 5.91, 13.52], [-2.36, 2.12, 13.52], [-2.2, 4.06, 13.73], [-0.81, 2.07, 14.7], [-3.68, 6.17, 14.79], [-0.98, 6.17, 14.92], [-3.5, 2.07, 15.0], [-4.89, 4.06, 15.98], [-2.59, 3.84, 16.19], [-2.63, 0.04, 16.19], [-5.06, 2.12, 16.19], [-5.02, 5.91, 16.19], [-4.93, 0.26, 16.4], [-3.46, 5.86, 17.38], [-1.02, 2.37, 17.46], [-3.71, 2.37, 17.59], [-0.77, 5.86, 17.68], [-2.24, 0.26, 18.65], [-5.33, 0.04, 18.87], [-5.29, 3.84, 18.87], [-2.33, 5.91, 18.87], [-2.36, 2.12, 18.87], [-2.2, 4.06, 19.08], [-0.83, 2.05, 20.14], [-3.68, 6.13, 20.08], [-0.96, 6.14, 20.31], [-3.56, 2.13, 20.27], [-4.92, 4.1, 21.29], [-2.69, 3.96, 21.44], [-2.73, 0.16, 21.35], [-5.11, 2.14, 21.63], [-5.08, 5.97, 21.59], [-4.95, 0.28, 21.59], [-3.42, 5.95, 22.59], [-0.95, 2.53, 23.29], [-3.67, 2.39, 22.84], [-0.87, 5.54, 23.22], [-2.1, 0.3, 23.71], [-5.15, 0.06, 24.92], [-4.51, 4.53, 24.87], [-2.34, 6.22, 24.05], [-2.5, 1.95, 24.03], [-1.23, 4.04, 26.0], [-2.05, 6.68, 25.89], [-2.98, 1.99, 25.79], [-9.26, 5.85, 7.04], [-8.69, 2.39, 6.85], [-7.46, 0.11, 7.71], [-10.6, 0.0, 8.09], [-9.89, 3.89, 7.64], [-7.88, 6.04, 8.29], [-7.76, 1.84, 8.24], [-7.94, 4.23, 8.56], [-6.25, 1.93, 9.23], [-9.08, 6.45, 9.56], [-6.26, 6.17, 9.36], [-8.95, 1.91, 9.61], [-10.22, 4.07, 10.55], [-8.01, 3.93, 10.86], [-8.09, 0.22, 10.99], [-10.52, 2.15, 10.72], [-10.44, 5.93, 10.81], [-10.37, 0.29, 11.16], [-8.86, 5.86, 12.05], [-6.38, 2.4, 12.1], [-9.05, 2.33, 12.2], [-6.16, 5.86, 12.33], [-7.62, 0.26, 13.3], [-10.71, 0.04, 13.52], [-10.68, 3.84, 13.52], [-7.72, 5.91, 13.52], [-7.75, 2.12, 13.52], [-7.59, 4.06, 13.73], [-6.19, 2.07, 14.7], [-9.06, 6.17, 14.79], [-6.37, 6.17, 14.92], [-8.89, 2.07, 15.0], [-10.28, 4.06, 15.98], [-7.98, 3.84, 16.19], [-8.02, 0.04, 16.19], [-10.45, 2.12, 16.19], [-10.41, 5.91, 16.19], [-10.32, 0.26, 16.4], [-8.85, 5.86, 17.38], [-6.41, 2.37, 17.46], [-9.1, 2.37, 17.59], [-6.16, 5.86, 17.68], [-7.62, 0.26, 18.65], [-10.71, 0.04, 18.87], [-10.68, 3.84, 18.87], [-7.72, 5.91, 18.87], [-7.75, 2.12, 18.87], [-7.59, 4.06, 19.08], [-6.27, 2.1, 20.11], [-8.99, 6.1, 20.27], [-6.38, 6.18, 20.22], [-8.89, 2.02, 20.38], [-10.29, 4.01, 21.4], [-7.86, 3.92, 21.49], [-7.96, 0.13, 21.34], [-10.41, 2.11, 21.57], [-10.46, 5.9, 21.65], [-10.27, 0.23, 21.8], [-8.99, 5.5, 23.05], [-6.49, 2.34, 22.83], [-9.09, 2.39, 23.08], [-6.39, 5.77, 22.82], [-8.08, 0.13, 24.16], [-10.45, 0.44, 24.51], [-10.38, 4.04, 24.17], [-7.59, 6.03, 24.03], [-7.65, 1.83, 24.0], [-7.45, 5.35, 25.72], [-10.09, 6.08, 25.97], [-7.78, 2.29, 25.72], [-6.16, 2.64, 37.95], [-7.45, 3.77, 35.76], [-7.79, 2.15, 34.66], [-6.15, 2.61, 33.55], [-7.45, 3.74, 31.41], [-6.13, 2.63, 29.27], [-7.79, 2.19, 28.3], [-7.48, 3.75, 27.05], [-3.23, 1.95, 37.95], [-4.52, 3.08, 35.76], [-4.86, 1.46, 34.66], [-3.22, 1.92, 33.55], [-4.51, 3.05, 31.41], [-3.22, 1.89, 29.29], [-4.87, 1.45, 28.15], [-4.4, 3.02, 27.08], [-0.29, 1.26, 37.95], [-1.59, 2.39, 35.76], [-1.93, 0.77, 34.66], [-0.29, 1.23, 33.55], [-1.58, 2.36, 31.41], [-0.29, 1.23, 29.27], [-1.9, 0.78, 28.23], [-1.55, 2.45, 27.1], [-7.11, 5.4, 37.95], [-8.4, 6.54, 35.76], [-8.74, 4.91, 34.66], [-7.11, 5.37, 33.55], [-8.4, 6.5, 31.41], [-7.09, 5.4, 29.28], [-8.73, 4.91, 28.22], [-8.48, 6.44, 27.07], [-4.18, 4.71, 37.95], [-5.47, 5.84, 35.76], [-5.81, 4.22, 34.66], [-4.18, 4.68, 33.55], [-5.47, 5.81, 31.41], [-4.2, 4.69, 29.22], [-5.83, 4.21, 28.13], [-5.59, 5.86, 27.04], [-1.25, 4.02, 37.95], [-2.54, 5.15, 35.76], [-2.88, 3.53, 34.66], [-1.24, 3.99, 33.55], [-2.54, 5.12, 31.41], [-1.25, 3.96, 29.3], [-2.88, 3.52, 28.23], [-2.51, 5.15, 27.05], [-9.09, 3.33, 37.95], [-10.38, 4.46, 35.76], [-10.72, 2.84, 34.66], [-9.09, 3.3, 33.55], [-10.38, 4.43, 31.41], [-9.08, 3.33, 29.3], [-10.67, 2.83, 28.2], [-10.48, 4.53, 27.18], [-8.14, 0.57, 37.95], [-9.43, 1.7, 35.76], [-9.77, 0.08, 34.66], [-8.13, 0.54, 33.55], [-9.43, 1.67, 31.41], [-8.13, 0.52, 29.28], [-9.75, 0.13, 28.19], [-9.33, 1.75, 27.09], [-5.13, 7.47, 37.95], [-6.5, 1.01, 35.76], [-6.77, 6.99, 34.66], [-5.13, 7.44, 33.55], [-6.49, 0.98, 31.41], [-5.12, 7.44, 29.22], [-6.79, 7.04, 28.13], [-6.57, 1.11, 27.07], [-2.2, 6.78, 37.95], [-3.56, 0.32, 35.76], [-3.83, 6.3, 34.66], [-2.2, 6.75, 33.55], [-3.56, 0.29, 31.41], [-2.24, 6.74, 29.28], [-3.87, 6.3, 28.12], [-3.43, 0.34, 27.03], [-10.04, 6.09, 37.95], [-0.56, 7.23, 35.76], [-0.9, 5.61, 34.66], [-10.04, 6.06, 33.55], [-0.56, 7.19, 31.41], [-10.02, 6.09, 29.31], [-0.92, 5.62, 28.3], [-0.56, 7.17, 27.15]], "relaxed_positions_A": [[-3.87, 5.85, 7.04], [-3.3, 2.39, 6.85], [-2.07, 0.11, 7.71], [-5.22, 0.0, 8.09], [-4.5, 3.89, 7.64], [-2.49, 6.04, 8.29], [-2.37, 1.84, 8.24], [-2.56, 4.23, 8.56], [-0.86, 1.93, 9.23], [-3.69, 6.45, 9.56], [-0.87, 6.17, 9.36], [-3.57, 1.91, 9.61], [-4.83, 4.07, 10.55], [-2.62, 3.93, 10.86], [-2.71, 0.22, 10.99], [-5.13, 2.15, 10.72], [-5.05, 5.93, 10.81], [-4.99, 0.29, 11.16], [-3.47, 5.86, 12.05], [-0.99, 2.4, 12.1], [-3.66, 2.33, 12.2], [-0.77, 5.86, 12.33], [-2.24, 0.26, 13.3], [-5.33, 0.04, 13.52], [-5.29, 3.84, 13.52], [-2.33, 5.91, 13.52], [-2.36, 2.12, 13.52], [-2.2, 4.06, 13.73], [-0.81, 2.07, 14.7], [-3.68, 6.17, 14.79], [-0.98, 6.17, 14.92], [-3.5, 2.07, 15.0], [-4.89, 4.06, 15.98], [-2.59, 3.84, 16.19], [-2.63, 0.04, 16.19], [-5.06, 2.12, 16.19], [-5.02, 5.91, 16.19], [-4.93, 0.26, 16.4], [-3.46, 5.86, 17.38], [-1.02, 2.37, 17.46], [-3.71, 2.37, 17.59], [-0.77, 5.86, 17.68], [-2.24, 0.26, 18.65], [-5.33, 0.04, 18.87], [-5.29, 3.84, 18.87], [-2.33, 5.91, 18.87], [-2.36, 2.12, 18.87], [-2.2, 4.06, 19.08], [-0.82, 2.05, 20.11], [-3.69, 6.13, 20.07], [-0.96, 6.15, 20.28], [-3.55, 2.12, 20.28], [-4.92, 4.09, 21.23], [-2.7, 3.97, 21.45], [-2.75, 0.16, 21.36], [-5.12, 2.15, 21.62], [-5.1, 5.96, 21.6], [-4.95, 0.29, 21.62], [-3.44, 5.91, 22.62], [-0.98, 2.56, 23.16], [-3.69, 2.43, 22.84], [-0.86, 5.56, 23.18], [-2.18, 0.31, 23.66], [-5.18, 0.11, 24.92], [-4.47, 4.49, 24.89], [-2.3, 6.23, 24.02], [-2.49, 1.96, 23.99], [-1.25, 3.97, 25.99], [-2.12, 6.6, 25.86], [-2.97, 1.92, 25.76], [-9.26, 5.85, 7.04], [-8.69, 2.39, 6.85], [-7.46, 0.11, 7.71], [-10.6, 0.0, 8.09], [-9.89, 3.89, 7.64], [-7.88, 6.04, 8.29], [-7.76, 1.84, 8.24], [-7.94, 4.23, 8.56], [-6.25, 1.93, 9.23], [-9.08, 6.45, 9.56], [-6.26, 6.17, 9.36], [-8.95, 1.91, 9.61], [-10.22, 4.07, 10.55], [-8.01, 3.93, 10.86], [-8.09, 0.22, 10.99], [-10.52, 2.15, 10.72], [-10.44, 5.93, 10.81], [-10.37, 0.29, 11.16], [-8.86, 5.86, 12.05], [-6.38, 2.4, 12.1], [-9.05, 2.33, 12.2], [-6.16, 5.86, 12.33], [-7.62, 0.26, 13.3], [-10.71, 0.04, 13.52], [-10.68, 3.84, 13.52], [-7.72, 5.91, 13.52], [-7.75, 2.12, 13.52], [-7.59, 4.06, 13.73], [-6.19, 2.07, 14.7], [-9.06, 6.17, 14.79], [-6.37, 6.17, 14.92], [-8.89, 2.07, 15.0], [-10.28, 4.06, 15.98], [-7.98, 3.84, 16.19], [-8.02, 0.04, 16.19], [-10.45, 2.12, 16.19], [-10.41, 5.91, 16.19], [-10.32, 0.26, 16.4], [-8.85, 5.86, 17.38], [-6.41, 2.37, 17.46], [-9.1, 2.37, 17.59], [-6.16, 5.86, 17.68], [-7.62, 0.26, 18.65], [-10.71, 0.04, 18.87], [-10.68, 3.84, 18.87], [-7.72, 5.91, 18.87], [-7.75, 2.12, 18.87], [-7.59, 4.06, 19.08], [-6.25, 2.09, 20.08], [-9.01, 6.13, 20.24], [-6.37, 6.18, 20.23], [-8.89, 2.02, 20.38], [-10.3, 4.02, 21.32], [-7.87, 3.93, 21.53], [-8.04, 0.16, 21.37], [-10.46, 2.12, 21.61], [-10.48, 5.91, 21.64], [-10.27, 0.23, 21.81], [-9.0, 5.47, 23.04], [-6.51, 2.37, 22.8], [-9.08, 2.47, 23.02], [-6.35, 5.67, 22.88], [-7.98, 0.13, 23.96], [-10.45, 0.55, 24.8], [-10.4, 4.04, 24.19], [-7.6, 6.01, 24.03], [-7.67, 1.85, 23.97], [-7.45, 5.34, 25.72], [-10.09, 5.93, 25.98], [-7.78, 2.27, 25.7], [-6.2, 2.55, 37.96], [-7.49, 3.69, 35.78], [-7.83, 2.07, 34.67], [-6.19, 2.52, 33.57], [-7.49, 3.65, 31.43], [-6.16, 2.56, 29.27], [-7.83, 2.12, 28.3], [-7.54, 3.7, 27.06], [-3.27, 1.86, 37.96], [-4.56, 3.0, 35.78], [-4.9, 1.38, 34.67], [-3.26, 1.83, 33.57], [-4.55, 2.96, 31.43], [-3.26, 1.82, 29.28], [-4.91, 1.38, 28.14], [-4.45, 2.94, 27.07], [-0.33, 1.17, 37.96], [-1.62, 2.31, 35.78], [-1.97, 0.69, 34.67], [-0.33, 1.14, 33.57], [-1.62, 2.27, 31.43], [-0.31, 1.15, 29.27], [-1.93, 0.7, 28.22], [-1.6, 2.39, 27.1], [-7.15, 5.31, 37.96], [-8.44, 6.45, 35.78], [-8.78, 4.83, 34.67], [-7.15, 5.28, 33.57], [-8.44, 6.42, 31.43], [-7.13, 5.34, 29.28], [-8.78, 4.85, 28.24], [-8.55, 6.41, 27.1], [-4.22, 4.62, 37.96], [-5.51, 5.76, 35.78], [-5.85, 4.14, 34.67], [-4.21, 4.59, 33.57], [-5.51, 5.73, 31.43], [-4.24, 4.62, 29.21], [-5.86, 4.15, 28.09], [-5.62, 5.8, 27.01], [-1.29, 3.93, 37.96], [-2.58, 5.07, 35.78], [-2.92, 3.45, 34.67], [-1.28, 3.9, 33.57], [-2.57, 5.04, 31.43], [-1.31, 3.9, 29.34], [-2.92, 3.45, 28.22], [-2.51, 5.08, 27.08], [-9.13, 3.24, 37.96], [-10.42, 4.38, 35.78], [-10.76, 2.76, 34.67], [-9.13, 3.21, 33.57], [-10.42, 4.34, 31.43], [-9.12, 3.26, 29.31], [-10.72, 2.75, 28.22], [-10.52, 4.44, 27.24], [-8.18, 0.48, 37.96], [-9.47, 1.62, 35.78], [-9.81, -0.0, 34.67], [-8.17, 0.45, 33.57], [-9.46, 1.58, 31.43], [-8.16, 0.46, 29.28], [-9.8, 0.06, 28.2], [-9.35, 1.69, 27.06], [-5.17, 7.39, 37.96], [-6.54, 0.93, 35.78], [-6.8, 6.9, 34.67], [-5.17, 7.36, 33.57], [-6.53, 0.89, 31.43], [-5.16, 7.37, 29.21], [-6.82, 6.97, 28.13], [-6.63, 1.04, 27.08], [-2.24, 6.7, 37.96], [-3.6, 0.24, 35.78], [-3.87, 6.21, 34.67], [-2.24, 6.67, 33.57], [-3.6, 0.2, 31.43], [-2.29, 6.68, 29.28], [-3.91, 6.24, 28.11], [-3.47, 0.27, 27.02], [-10.08, 6.0, 37.96], [-0.6, 7.14, 35.78], [-0.94, 5.52, 34.67], [-10.08, 5.98, 33.57], [-0.6, 7.11, 31.43], [-10.07, 6.02, 29.34], [-0.96, 5.54, 28.33], [-0.61, 7.07, 27.15]], "largest_force_eV_per_A": 0.175}, "notes_on_the_results": {"warnings": ["BiAlO₃'s bare levels, and so the dipole, are those of its partly filled plane, and may be far from a real surface's. So may the line-up, where the crystals hardly bond.", "The joined cell has rearranged, moving an atom of O in BiAlO₃ by 1.8 Å, and another search could end elsewhere.", "The crystals have begun to react or mix, and the values include that. These atoms have lost at least half of their shortest bonds to their own crystal, and are bonded to the other: 1 Bi of BiAlO₃ (from O to V) and 2 O of BiAlO₃ (from Al to V).", "Alone, the slab of BiAlO₃ has rearranged, moving an atom of Bi by 2.2 Å. Its bare levels are that slab's, and the work is measured against it.", "The comparison with measurements had no search of the whole zone, and took every spin–orbit shift from r²SCAN, so it doesn't test how the edges of BiAlO₃ are found here."]}, "run_times": ["structure search with the learned potential PET-MAD and D3 (228 atoms): 1,227 s on 16 vCPUs (Intel Xeon).", "r²SCAN+rVV10 potentials and edges of a bulk crystal in our DFT code (10 atoms): 5 s on 16 vCPUs (AMD EPYC).", "HSE06 band edges of a bulk crystal in our DFT code (10 atoms): 10 s on 16 vCPUs (AMD EPYC).", "r²SCAN+rVV10 relaxation of a slab in our DFT code, 7 runs (88 to 228 atoms): 31 to 1,134 s each on 16 vCPUs (AMD EPYC).", "r²SCAN+rVV10 single point of a slab in our DFT code, 3 runs (228 atoms): 198 to 354 s each on 60 vCPUs (AMD EPYC).", "r²SCAN+rVV10 single point of a slab in our DFT code, 4 runs (88 to 140 atoms): 31 to 170 s each on 16 vCPUs (AMD EPYC).", "HSE06 band edges of BiAlO₃, at listed points and over the zone, in our DFT code (10 atoms): 27 s on 16 vCPUs (AMD EPYC).", "HSE06 band edges of BiAlO₃ over the zone, without and with spin–orbit coupling, each started from r²SCAN, in our DFT code (10 atoms): 549 s on 16 vCPUs (Intel Xeon)."]}